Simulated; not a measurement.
{"material": "amorphous Al₆₇Sc₂₄Si₉ oxide", "family": "silicate, aluminate and oxynitride glasses", "design": {"Al": 67, "Mg": 0, "Sr": 0, "La": 0, "Y": 0, "Sc": 24, "Ta": 0, "Ti": 0, "nitrogen": 0}, "nominal_atomic_percent": {"Al": 26.33, "Sc": 9.43, "Si": 3.54, "O": 60.71}, "method": "One small cell of this glass, which a learned potential quenched from the melt. r²SCAN in the DFT code relaxed the atoms without spin, in a cell whose volume the potential had set, and HSE06 was run on the result. A gap lies between a cell's highest filled and lowest empty levels at Γ, so tail and defect states count. The formation energy is from the elements' crystals and O₂ and N₂ molecules, with no correction. The quench is many orders of magnitude faster than any real melt's, and the glass has no hydrogen or pores, so a deposited film may be denser or lighter. This composition may crystallise or unmix when it is really melted.", "check_against_measurements": "None of these values has been checked against measurements.", "atoms_in_the_cell": {"Al": 21, "O": 48, "Sc": 7, "Si": 3}, "shows_crystalline_order": false, "formation_energy_ev_per_atom": -3.22, "r2scan_gap_ev": 4.217, "hse06_gap_ev": 5.29, "relaxation": {"converged": true, "steps": 7, "energy_change_ev": -0.099, "largest_force_left_ev_per_angstrom": 0.028}, "structure_from_the_learned_potential": {"cubic_cell_side_angstrom": 9.781, "positions_angstrom": {"Al": [[4.27, 7.938, 2.738], [3.582, 9.09, 0.071], [1.166, 6.864, 8.195], [5.77, 7.383, 8.264], [8.508, 6.393, 9.074], [0.593, 2.679, 8.23], [4.112, 8.284, 5.747], [4.169, 0.843, 3.856], [8.501, 4.656, 6.699], [5.554, 4.271, 8.712], [2.711, 4.88, 7.467], [3.855, 2.466, 1.348], [6.2, 5.548, 5.846], [6.342, 2.94, 3.412], [8.382, 9.123, 7.86], [7.17, 1.88, 8.079], [2.221, 6.323, 4.81], [4.815, 2.946, 6.095], [8.675, 1.977, 5.635], [6.884, 6.0, 1.946], [6.834, 0.17, 5.067]], "O": [[0.162, 7.187, 9.731], [3.546, 2.102, 5.193], [0.252, 8.479, 7.393], [9.596, 3.882, 2.451], [4.279, 4.124, 7.343], [6.708, 3.041, 9.308], [5.109, 9.627, 5.189], [1.637, 3.54, 7.113], [5.839, 1.928, 7.01], [2.398, 5.755, 8.929], [5.202, 5.988, 9.104], [7.774, 8.866, 4.098], [0.403, 1.266, 5.041], [6.821, 4.817, 7.379], [9.503, 5.633, 7.794], [4.36, 3.863, 0.404], [7.197, 1.863, 4.594], [5.22, 6.542, 2.136], [0.005, 8.974, 2.417], [5.6, 4.095, 4.959], [1.762, 4.716, 4.401], [2.351, 8.56, 8.699], [7.32, 8.491, 1.392], [5.135, 9.445, 2.652], [7.008, 4.397, 2.683], [7.645, 5.442, 0.432], [7.12, 1.879, 1.947], [5.131, 8.716, 9.157], [3.07, 7.864, 1.359], [2.217, 2.75, 1.887], [8.409, 6.705, 2.687], [2.707, 9.753, 3.475], [7.533, 7.607, 8.205], [7.893, 5.806, 5.352], [4.737, 2.297, 2.904], [7.966, 0.345, 6.449], [1.199, 1.072, 8.014], [3.669, 7.268, 4.327], [7.715, 0.497, 9.025], [9.236, 3.684, 5.321], [2.531, 9.11, 6.179], [2.2, 6.369, 6.573], [0.917, 7.135, 3.974], [4.023, 0.942, 0.51], [8.713, 2.702, 7.444], [0.352, 3.364, 0.064], [1.768, 5.348, 1.606], [5.294, 7.109, 6.508]], "Sc": [[9.342, 5.269, 3.971], [7.998, 3.417, 1.084], [3.729, 5.751, 0.708], [1.054, 9.299, 4.245], [1.044, 7.299, 1.729], [6.236, 0.334, 0.949], [1.672, 2.894, 5.119]], "Si": [[1.628, 9.409, 7.51], [8.274, 8.376, 2.666], [1.124, 3.837, 1.487]]}}, "structure_relaxed_by_dft": {"cubic_cell_side_angstrom": 9.781, "positions_angstrom": {"Al": [[4.337, 7.875, 2.726], [3.599, 9.107, 0.095], [1.164, 6.844, 8.18], [5.771, 7.379, 8.281], [8.515, 6.379, 9.073], [0.592, 2.688, 8.216], [4.108, 8.288, 5.752], [4.134, 0.852, 3.859], [8.499, 4.667, 6.683], [5.573, 4.263, 8.714], [2.721, 4.87, 7.455], [3.844, 2.463, 1.359], [6.211, 5.555, 5.858], [6.336, 2.932, 3.409], [8.389, 9.124, 7.864], [7.181, 1.879, 8.079], [2.226, 6.31, 4.785], [4.833, 2.956, 6.101], [8.67, 1.993, 5.631], [6.903, 5.967, 1.934], [6.824, 0.177, 5.081]], "O": [[0.168, 7.186, 9.726], [3.56, 2.122, 5.207], [0.271, 8.479, 7.398], [9.598, 3.886, 2.44], [4.292, 4.129, 7.347], [6.708, 3.021, 9.319], [5.092, 9.633, 5.183], [1.636, 3.54, 7.092], [5.864, 1.932, 6.999], [2.392, 5.741, 8.915], [5.206, 5.977, 9.11], [7.735, 8.87, 4.088], [0.395, 1.271, 5.075], [6.833, 4.83, 7.386], [9.507, 5.641, 7.781], [4.357, 3.856, 0.406], [7.185, 1.864, 4.6], [5.23, 6.475, 2.133], [9.755, 8.954, 2.407], [5.61, 4.115, 4.963], [1.752, 4.7, 4.402], [2.366, 8.577, 8.721], [7.28, 8.469, 1.403], [5.067, 9.437, 2.653], [7.024, 4.361, 2.661], [7.653, 5.43, 0.428], [7.123, 1.853, 1.966], [5.141, 8.712, 9.177], [3.085, 7.861, 1.382], [2.208, 2.768, 1.87], [8.398, 6.694, 2.696], [2.587, 0.123, 3.504], [7.537, 7.606, 8.219], [7.892, 5.829, 5.352], [4.732, 2.29, 2.91], [7.962, 0.336, 6.453], [1.203, 1.074, 8.028], [3.674, 7.287, 4.319], [7.736, 0.502, 9.033], [9.213, 3.702, 5.302], [2.54, 9.115, 6.199], [2.213, 6.36, 6.554], [0.939, 7.141, 3.946], [4.046, 0.956, 0.509], [8.716, 2.705, 7.434], [0.361, 3.382, 0.051], [1.771, 5.37, 1.602], [5.289, 7.12, 6.523]], "Sc": [[9.345, 5.274, 3.959], [8.008, 3.376, 1.092], [3.731, 5.726, 0.69], [0.989, 9.318, 4.237], [1.068, 7.328, 1.714], [6.248, 0.332, 0.959], [1.693, 2.864, 5.096]], "Si": [[1.642, 9.417, 7.531], [8.248, 8.36, 2.666], [1.121, 3.86, 1.477]]}}, "run_times": ["a learned potential's quench at 7 K/ps in LAMMPS, 4 melts to a run, 4 runs (400 to 402 atoms): 3,251 to 5,290 s each on 4 vCPUs (AMD EPYC, Intel Xeon).", "a learned potential's quench of 6 small cells in LAMMPS (79 atoms): 354 s on 4 vCPUs (AMD EPYC).", "r²SCAN relaxation, 6 runs (79 to 81 atoms): 24 to 52 s each on 16 vCPUs (AMD EPYC, Intel Xeon).", "r²SCAN single point, 6 runs (79 to 81 atoms): 5 to 12 s each on 16 vCPUs (AMD EPYC, Intel Xeon).", "HSE06 single point, 6 runs (79 to 81 atoms): 11 to 19 s each on 16 vCPUs (AMD EPYC, Intel Xeon)."]}